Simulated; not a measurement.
{"formula": "SrScIn", "space_group": "P6_3/mmc", "property": "orbital make-up of the electronic states", "method": {"name": "r²SCAN, with Löwdin's projections of the states", "program": "our DFT code", "known_error": "In our tests on 61 crystals, our DFT code and VASP agreed within 0.05 eV on a centre and 1 point on a share nine times in ten, but another choice of orbitals often changes a share by 10 to 60% of itself, and typically moves a centre by 0.1 eV, or by 0.3 for an early metal's d and 0.7 for a metal's p."}, "notes": ["Our DFT code projects the states on free atoms' orbitals, made orthogonal by Löwdin's method, and our own script averages over energy, so counts and shares are approximate.", "A shell's centre is the mean energy of the middle 80% of its filled states, over all its element's atoms, and its marks are the means around their 10% and 90% points. Its count includes its share of the bonds, so a formally empty shell has one too.", "Energies are from the Fermi level, and states are counted down to −17 eV. A shell may have gaps between its marks, so its centre is a mean and needn't be a level. Weight in a distant band can pull a mark far out, and the centre too.", "Densities of states are of both spins, and are converged to about 5%, except beside narrow peaks and in dips. Those at the Fermi level are averaged over about 0.1 eV, so beside a steep edge they take in its tail.", "The rest of the states lies in shells that aren't named, such as most elements' outer s, or in no orbital, as between the atoms. Most metals' empty p shells aren't projected on, so their neighbours' counts and shares take in part of that weight.", "The empty d shell of Sr is projected on for the shares, and not for the counts.", "The d shells of Sr and Sc are wide enough to take in part of the neighbours' states, so their weight in the filled states and at the Fermi level can be too high.", "These states are calculated without spin–orbit coupling, which would split In 5p."], "values": {"filled_shells": {"Sc 3d": {"electrons_per_atom": 1.7, "centre_eV": -0.99, "lower_mark_eV": -3.4, "upper_mark_eV": -0.4}, "In 5s": {"electrons_per_atom": 1.4, "centre_eV": -5.36, "lower_mark_eV": -6.0, "upper_mark_eV": -3.8}, "In 5p": {"electrons_per_atom": 3.3, "centre_eV": -1.26, "lower_mark_eV": -2.5, "upper_mark_eV": -0.4}}, "states_at_the_fermi_level_per_eV_per_atom": 0.15, "mean_states_per_eV_per_atom_in_ranges_from_the_fermi_level": {"−1.5 to 0 eV": 0.89, "−0.3 to 0 eV": 0.3, "0 to 0.3 eV": 0.21, "0 to 1.5 eV": 1.51}, "shares_at_the_fermi_level_percent": {"Sc 3d": 43, "Sr 4d": 32, "In 5p": 16, "the rest": 8}, "states_at_the_fermi_level_per_eV_per_atom_of_its_element": {"Sr 4d": 0.14, "Sc 3d": 0.19, "In 5s": 0.002, "In 5p": 0.074}}, "structure": {"cell": {"a": 5.275, "c": 7.472}, "sites": [["Sr", "2a", 0, 0, 0], ["Sc", "2c", "1/3", "2/3", 0.25], ["In", "2d", "1/3", "2/3", 0.75]], "relaxed_in": "r²SCAN", "starting_structure": "a guess, made by putting other elements into a known structure and scaling its cell"}, "ground_state": {"method": "r²SCAN", "program": "our DFT code", "energy_above_hull_meV_per_atom": 156, "magnetic_order": "none"}, "notes_on_the_results": {"notes": ["Within 1.5 eV of the Fermi level the density of states, per eV and atom and averaged over about 0.1 eV, is highest (2.86) at +1.40 eV. Within 1.5 eV of the Fermi level it is lowest (0.14) at +0.05 eV."]}, "run_times": {"this_property": ["Our DFT code, r²SCAN single point with density of states, 2 runs (6 atoms, 320 k-points, 2,025-point k-mesh for the density of states): 19 to 20 s each on 4 vCPUs (AMD EPYC).", "Of these, the runs added for the analysis of the shells (methods run: r²SCAN) used 80 vCPU-seconds.", "Of these, the runs added for the analysis of the Fermi level (methods run: r²SCAN) used 76 vCPU-seconds.", "A calculation may also rest on runs that weren't added for it."]}}